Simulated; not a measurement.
{"material": "perovskite BaTiO₃ with 1 Sr for Ba and 1 Hf for Ti in 8 formula units, with its cations in a quasi-random order, stress-free", "wanted": "its energy against competing phases", "series": ["perovskite BaTiO₃ with 1 Sr for Ba and 1 M for Ti in 8 formula units, with its cations in a quasi-random order, stress-free: M changes", "perovskite BaTiO₃ with 1 Sr for Ba in 8 formula units, made neutral, with its cations in a quasi-random order, stress-free: what makes it neutral changes", "perovskite BaTiO₃ with n times 1 Sr for Ba and 1 Hf for Ti, with its cations in a quasi-random order, stress-free: the share changes", "perovskite BaTiO₃ with 1 M for Ba and 1 Hf for Ti in 8 formula units, with its cations in a quasi-random order, stress-free: M changes", "perovskite ATiO₃ with 1 Sr for A and 1 Hf for Ti in 8 formula units, with its cations in a quasi-random order, stress-free: A changes"], "method": "Plane-wave PAW DFT in VASP 6.6.1 (a patched build, r10), at 0 K and without spin, in a neutral periodic cell, Ba₇SrTi₇HfO₂₄. It has a cutoff of 600 eV, mostly the GW potentials, a correction for Pulay stress, and 8 k-points, moved a quarter of a step off Γ. Its cations' order is the one in that cell whose pair correlations are nearest to a random alloy's. The learned potential PET-MAD searched for distortions from 34 shaken starts, and PBEsol relaxed its lowest 3 minima and went on from the lowest. Each functional relaxed the atoms and the lattice itself, and went on downhill wherever a vibration at Γ was unstable, alone or with a strain, whose stiffness was taken from the learned potential. So only distortions with this cell's period were tried. PBEsol then relaxed the cell again from the forms into which a field of 1 MV/cm, in any functional, had switched it while storing under a quarter of its work. The forms that the field gave in the LDA were also relaxed in their own functional. The other functionals relaxed PBEsol's lowest too, and each kept its own lowest. Each other phase has its own search and relaxations, in a cell and on a k-mesh of its own. HSE06's energies are for the r²SCAN+rVV10 structures, as PBEsol's on a fine k-mesh plus the hybrid's change from it on a coarse one.", "definitions": "A formula unit is that of the undoped host, BaTiO₃, with its share of any added or missing atoms. Energies have no zero-point or thermal part, and no surfaces. A cell's framework is the bonds of the cations on Ti's sites, up to 1.3 times each one's mean length. The cell counts as its phase while it keeps most of the ideal framework's bonds, gains few others, and keeps roughly its shape, so it may be tilted, distorted, or rebuilt around a dopant. Coordinations are Hoppe's effective ones. Other compounds of these elements, which weren't tried, may lie lower.", "known_errors": ["These energies have no check against measurements for such oxides.", "In four cases, finer k-meshes moved these energies by up to 1.5 meV per formula unit (6% of that difference), and HSE06's by up to 4 meV (1% of that one).", "A doped cell is one arrangement, and not an average over them. So the arrangement, and the cell's shape, can decide the sign of a change, and of a trend with the share.", "The learned potential slightly favours polar forms. Of the first 135 cells that were searched again from another seed, two ended lower, by 1 and 4 meV per formula unit. "], "a_formula_unit_could_split_into": {"perovskite BaTiO₃": 0.875, "perovskite SrHfO₃": 0.125}, "its energy over the compounds into which it could split, in meV per formula unit": {"r²SCAN+rVV10": -6.5, "PBEsol": 2.1, "LDA": 7.0, "HSE06": -9.9, "methods_agree_on_the_sign": "no"}, "each_phase_in_r²SCAN+rVV10": {"perovskite": {"space_group": "R3m", "a_b_c_A": [4.016, 4.016, 4.016], "volume_per_formula_unit_A3": 64.78, "mean_bond_A_and_coordination": {"Ba": [2.842, 11.9], "Sr": [2.791, 11.5], "Ti": [1.946, 5.1], "Hf": [2.072, 6.0]}, "framework's_bonds": {"ideal": 48, "lost": 0, "new": 0}, "largest_shift_from_an_ideal_site_A": 0.19, "HSE06_gap_eV": 3.96}, "perovskite BaTiO₃": {"space_group": "R3m", "a_b_c_A": [4.005, 4.005, 4.007], "volume_per_formula_unit_A3": 64.27, "mean_bond_A_and_coordination": {"Ba": [2.829, 11.9], "Ti": [1.952, 5.1]}, "framework's_bonds": {"ideal": 24, "lost": 0, "new": 0}, "largest_shift_from_an_ideal_site_A": 0.19, "HSE06_gap_eV": 3.87}, "perovskite SrHfO₃": {"space_group": "Pnma", "a_b_c_A": [4.078, 4.078, 4.071], "volume_per_formula_unit_A3": 67.69, "mean_bond_A_and_coordination": {"Sr": [2.687, 8.2], "Hf": [2.078, 6.0]}, "framework's_bonds": {"ideal": 24, "lost": 0, "new": 0}, "largest_shift_from_an_ideal_site_A": 0.41, "HSE06_gap_eV": 5.86}}, "run_times": ["a search with the learned potential PET-MAD, 3 runs (20 to 40 atoms): 61 to 231 s each on 16 vCPUs (AMD EPYC).", "PBEsol relaxation in VASP, 5 runs (40 atoms): 373 to 1,327 s each on 32 vCPUs (AMD EPYC, Intel Xeon).", "PBEsol forces on displaced atoms in VASP, 11 runs (40 atoms): 1,145 to 2,390 s each on 32 vCPUs (AMD EPYC, Intel Xeon).", "r²SCAN+rVV10 relaxation in VASP, 2 runs (40 atoms): 1,334 to 1,595 s each on 32 vCPUs (AMD EPYC).", "PBEsol permittivity and Born charges by perturbation theory in VASP, 4 runs (40 atoms): 1,992 to 3,232 s each on 32 vCPUs (AMD EPYC, Intel Xeon).", "r²SCAN+rVV10 forces on displaced atoms in VASP, 5 runs (40 atoms): 1,267 to 1,617 s each on 32 vCPUs (AMD EPYC, Intel Xeon).", "r²SCAN+rVV10 relaxation under constant forces in VASP, 6 runs (40 atoms): 690 to 2,125 s each on 32 vCPUs (AMD EPYC, Intel Xeon).", "PBEsol relaxation under constant forces in VASP, 4 runs (40 atoms): 374 to 892 s each on 32 vCPUs (AMD EPYC, Intel Xeon).", "LDA relaxation in VASP, 3 runs (40 atoms): 487 to 993 s each on 32 vCPUs (AMD EPYC, Intel Xeon).", "LDA forces on displaced atoms in VASP, 4 runs (40 atoms): 210 to 1,925 s each on 32 vCPUs (AMD EPYC, Intel Xeon).", "LDA permittivity and Born charges by perturbation theory in VASP, 2 runs (40 atoms): 1,636 to 2,472 s each on 32 vCPUs (AMD EPYC, Intel Xeon).", "LDA relaxation under constant forces in VASP, 6 runs (40 atoms): 495 to 1,261 s each on 32 vCPUs (AMD EPYC).", "r²SCAN+rVV10 levels on a fine mesh in VASP (40 atoms): 1,234 s on 32 vCPUs (AMD EPYC).", "PBEsol levels on a fine mesh in VASP, 2 runs (40 atoms): 512 to 1,512 s each on 32 vCPUs (AMD EPYC, Intel Xeon).", "LDA levels on a fine mesh in VASP (40 atoms): 758 s on 32 vCPUs (AMD EPYC).", "HSE06 single point in VASP, 3 runs (20 to 40 atoms): 410 to 1,507 s each on 32 vCPUs (AMD EPYC).", "dielectric-dependent hybrid single point in VASP (40 atoms): 1,754 s on 32 vCPUs (AMD EPYC).", "PBEsol relaxation in VASP, 6 runs (20 atoms): 121 to 265 s each on 16 vCPUs (AMD EPYC, Intel Xeon).", "PBEsol forces on displaced atoms in VASP, 4 runs (20 atoms): 451 to 845 s each on 16 vCPUs (AMD EPYC, Intel Xeon).", "r²SCAN+rVV10 relaxation in VASP, 2 runs (20 atoms): 628 to 967 s each on 16 vCPUs (AMD EPYC).", "PBEsol permittivity and Born charges by perturbation theory in VASP, 2 runs (20 atoms): 544 to 1,120 s each on 16 vCPUs (AMD EPYC, Intel Xeon).", "r²SCAN+rVV10 forces on displaced atoms in VASP, 4 runs (20 atoms): 690 to 859 s each on 16 vCPUs (AMD EPYC).", "LDA relaxation in VASP, 2 runs (20 atoms): 174 to 301 s each on 16 vCPUs (AMD EPYC, Intel Xeon).", "LDA forces on displaced atoms in VASP, 4 runs (20 atoms): 120 to 584 s each on 16 vCPUs (AMD EPYC).", "PBEsol levels on a fine mesh in VASP, 2 runs (20 atoms): 229 to 291 s each on 16 vCPUs (AMD EPYC)."]}